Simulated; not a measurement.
{"material": "Cmcm TlI(010) on Pn-3m SiC₂N₄(111)", "family": "junctions of semiconductors and insulators", "design": {"substrate": "SiC2N4", "film": "TlI", "fit": 1}, "method": "One abrupt interface between two stoichiometric slabs in vacuum, at 0 K, with the film strained to the substrate. Indices are on the axes of each space group's standard setting. Each crystal was relaxed beforehand in r²SCAN+rVV10 in VASP. The learned potential PET-MAD ranked its faces and endings, and with D3 chose the arrangement, and but for magnetic metals and some other magnets set the film's thinning and inner displacements and each slab's far face, which DFT holds as they are. r²SCAN+rVV10 in our DFT code (PAW, 480 eV, dipole correction) relaxed up to 6 Å on each side of the interface, and the same atoms of each slab alone, for up to three pairs of endings. The values are those of the pair with the highest work of separation less the cost of its two cuts, which is the potential's less what the bare slabs gain in DFT. That pair's bare substrate is then looked up in a table, made once beforehand, of the slabs that this library's calculations relaxed for the same cut of that face. The lowest in the same cell and on the same k-mesh is taken, unless one on another mesh, or in a smaller cell that tiles this one, is clearly lower. Any with more paired anions is passed over. The table's slab is run as it stands, in this cell and on this k-mesh, and here it's 0.52 J/m² lower than the search's own. So the work of separation, the substrate's bare levels and the dipole are that slab's. The bare film is the search's own, and may not be its lowest. The film is then joined to that slab again, as it is wherever under 0.5 J/m² of work is left. On that build the new cell ends within 0.05 J/m² of the first, so the first is reported, with none of its values from that build. The field that carries the joined cell's band edges to the interface is still fitted with the search's own slab. Band edges are those of the unstrained bulk crystals in HSE06, plus any spin–orbit shift, lined up by the atoms' potentials in each slab's middle, and followed to the interface along any field there. The spin–orbit shifts of TlI are HSE06's own, on that build. They're how far the whole zone's edges move, against the mean potential, when the coupling is turned on.", "check_against_measurements": {"summary": "The valence offsets were compared with published measurements on 103 pairs, whatever face was measured, and the conduction offsets on 40, many of them derived from measured gaps. They were 0.91 and 0.93 eV off (root mean square). Half of the valence offsets were within 0.38 eV, but 19 missed by over 1 eV, and the worst by 3.9 eV. Sorted afterwards, those with a face that is said to be made neutral by a partly filled plane, or with a warning of a field, did no better than predicting no change, and those with a gap of over 6 eV were about 1.2 eV off. The work and the dipole are unchecked. About a fifth of the library was added after this comparison: most of its magnets, ordered alloys and semimetals, every crystal of over 24 atoms, and those with Pr, Nd or a noble gas.", "properties": {"valence offset": {"bar": "missed, with a mean error in a change of 0.92 eV, against a bar of 0.35 and 1.76 for predicting no change", "least_change_taken_as_resolved": "0.95 eV"}, "conduction offset": {"bar": "missed, with a mean error in a change of 0.70 eV, against a bar of 0.35 and 1.42 for predicting no change", "least_change_taken_as_resolved": "0.95 eV"}}}, "known_limit": "Our DFT code often warns that a k-mesh, which is shifted off Γ, lacks the crystal's symmetry. For 107 bulk crystals with that warning, the HSE06 gaps were within 0.1 eV of VASP's. Its effect on the slabs is untested.", "warnings": ["Nothing tests how far the two crystals would react in time, or whether this interface could be grown. Other faces, endings or oxygen contents can give very different values."], "caution": "Some of these results are doubtful; see the notes after them.", "substrate": {"formula": "SiC2N4", "space_group": "Pn-3m", "lattice_lengths_A": [6.639, 6.639, 6.639], "face": "(111)", "cells_in_the_ending": 1, "outer_planes_before_relaxing": "SiN, N₃ at 0.8 Å, C₄ at 1.2 Å, N₃ at 1.6 Å", "on_the_relaxed_bare_face": "each element's outermost atom lies at a depth of 0.0 Å for N, 0.4 Å for C and 0.8 Å for Si", "hse06_gap_eV": 5.56, "r2scan_rvv10_gap_without_spin_orbit_coupling_eV": 4.79, "spin_orbit_coupling_included": false, "bare_ionisation_energy_eV": null, "bare_electron_affinity_eV": null}, "film": {"formula": "TlI", "space_group": "Cmcm", "lattice_lengths_A": [4.593, 12.852, 5.215], "face": "(010)", "cells_in_the_ending": 1, "outer_planes_before_relaxing": "Tl, I at 0.4 Å", "on_the_relaxed_bare_face": "each element's outermost atom lies at a depth of 0.0 Å for Tl and 0.2 Å for I", "note": "The lattice lengths are the unstrained crystal's, and the bare levels the strained film's.", "hse06_gap_eV": 2.14, "r2scan_rvv10_gap_without_spin_orbit_coupling_eV": 2.4, "spin_orbit_coupling_included": true, "bare_ionisation_energy_eV": 5.41, "bare_electron_affinity_eV": 3.27}, "fit": "6 cells of TlI(010) on 2 of SiC₂N₄(111), with [100] along [10-1], in 152.7 Å² and 212 atoms; the film is strained by +4.0% and +2.2% in the plane and −1.4% along its normal", "values": {"valence_offset_eV": 1.12, "conduction_offset_eV": -2.3, "work_of_separation_J_per_m2": 0.08, "shortest_distance_across_A": 2.49, "interface_dipole_eV": null, "alignment": "straddling (type I), with the lower conduction edge in TlI and the higher valence edge in TlI"}, "standard_errors": {"valence_offset_eV": 0.41, "conduction_offset_eV": 0.41, "work_of_separation_J_per_m2": 0.02, "shortest_distance_across_A": 0.33, "interface_dipole_eV": null}, "definitions": {"valence_offset_eV": "The film's valence edge less the substrate's.", "conduction_offset_eV": "The film's conduction edge less the substrate's.", "work_of_separation_J_per_m2": "The energy to part the interface into two relaxed slabs, with the film still strained.", "shortest_distance_across_A": "The shortest distance between an atom of the substrate and one of the film.", "interface_dipole_eV": "How far joining raises the film's levels against the substrate's, from where a common vacuum level puts them.", "standard_errors": "Rough allowances for tied endings or joined cells, a field in a slab, charge in r²SCAN's bands or a semimetal's gap on the k-mesh. They aren't statistical, and leave out the method's own error."}, "search": ["the learned potential PET-MAD, with D3's dispersion, relaxed 32 placings, and has a work of separation of 0.60 J/m² for this one, against its own bare slabs", "SiC₂N₄ ends, before relaxing and in one cell of its face, in SiN, N₃ at 0.8 Å, C₄ at 1.2 Å, N₃ at 1.6 Å", "TlI ends, before relaxing and in one cell of its face, in Tl, I at 0.4 Å"], "other_endings": [], "bonding": "shortest distance across 2.49 Å (I–Si, the film's atom first); contacts within 1.17 times their covalent radii and 0.7 Å of both atoms' shortest: I–Si 1.3 per nm² at 2.49–2.51 Å", "structure": {"cell_A": [[9.39, 0.0, 0.0], [0.0, 16.263, 0.0], [0.0, 0.0, 50.4]], "symbols": "N Si N N N C C C C N N N Si N N Si N N N C C C C N N N Si N N Si N N N C C C C N N N Si N N Si N N N C C C C N N N Si N N Si N N N C C C C N N N Si N N Si N N N C C C C N N N Si N N Si N N N C C C C N N N Si N N Si N N N C C C C N N N Si N N Si N N N C C C C N N N Si N N Si N N N C C C C N N N Si N Tl I I Tl Tl I I Tl Tl I I Tl Tl I I Tl Tl I I Tl Tl I I Tl Tl I I Tl Tl I I Tl Tl I I Tl Tl I I Tl Tl I I Tl Tl I I Tl Tl I I Tl Tl I I Tl Tl I I Tl Tl I I Tl Tl I I Tl Tl I I Tl", "substrate_atoms": 140, "positions_from_the_learned_potential_A": [[8.86, 0.62, 7.5], [9.23, 5.29, 8.9], [1.47, 5.18, 8.87], [8.31, 3.93, 8.68], [8.51, 6.76, 8.9], [9.13, 0.3, 8.62], [2.37, 4.34, 8.97], [7.15, 3.52, 8.77], [4.11, 16.1, 9.02], [3.31, 3.6, 9.02], [6.02, 3.11, 8.81], [4.3, 0.99, 9.12], [4.57, 2.59, 9.58], [0.05, 16.21, 9.78], [4.73, 2.71, 11.22], [0.0, 16.26, 11.41], [6.06, 7.33, 12.05], [3.33, 7.34, 12.05], [0.01, 1.57, 12.08], [4.69, 2.71, 12.44], [7.04, 6.78, 12.44], [2.35, 6.78, 12.44], [0.0, 2.71, 12.44], [8.02, 6.21, 12.84], [1.37, 6.21, 12.84], [9.39, 3.84, 12.84], [0.0, 5.42, 13.4], [4.69, 2.71, 13.64], [0.0, 5.42, 15.07], [4.69, 2.71, 15.31], [6.06, 1.92, 15.87], [3.33, 1.92, 15.87], [4.69, 4.29, 15.87], [0.0, 5.42, 16.27], [7.04, 1.36, 16.27], [2.35, 1.36, 16.27], [4.69, 5.42, 16.27], [8.02, 0.79, 16.67], [1.37, 0.79, 16.67], [4.69, 6.55, 16.67], [0.0, 0.0, 17.23], [0.0, 5.42, 17.47], [0.0, 0.0, 18.9], [0.0, 5.42, 19.15], [1.37, 4.63, 19.7], [8.02, 4.63, 19.7], [0.0, 7.0, 19.7], [0.0, 0.0, 20.1], [2.35, 4.07, 20.1], [7.04, 4.07, 20.1], [4.69, -0.0, 20.1], [3.33, 3.5, 20.5], [6.06, 3.5, 20.49], [4.68, 1.12, 20.52], [4.7, 2.71, 21.1], [0.01, 0.01, 21.31], [4.7, 2.63, 22.77], [0.24, 0.57, 22.86], [6.1, 8.36, 23.64], [3.3, 8.01, 23.67], [0.04, 2.23, 23.01], [4.73, 3.56, 23.59], [7.06, 7.64, 23.54], [2.36, 7.26, 23.59], [9.25, 3.33, 23.44], [8.05, 6.96, 23.43], [1.44, 6.48, 23.53], [9.01, 4.45, 23.87], [9.3, 6.08, 24.1], [4.75, 4.42, 24.43], [4.16, 8.75, 7.5], [4.53, 13.42, 8.9], [6.17, 13.31, 8.87], [3.61, 12.06, 8.68], [3.82, 14.9, 8.9], [4.44, 8.43, 8.62], [7.07, 12.47, 8.97], [2.46, 11.65, 8.77], [8.81, 7.96, 9.02], [8.0, 11.73, 9.02], [1.32, 11.24, 8.81], [9.0, 9.12, 9.12], [9.27, 10.72, 9.58], [4.75, 8.08, 9.78], [0.03, 10.84, 11.22], [4.7, 8.13, 11.41], [1.37, 15.46, 12.05], [8.03, 15.47, 12.05], [4.7, 9.7, 12.08], [0.0, 10.84, 12.44], [2.35, 14.91, 12.44], [7.04, 14.91, 12.44], [4.69, 10.84, 12.44], [3.33, 14.34, 12.84], [6.06, 14.34, 12.84], [4.69, 11.98, 12.84], [4.69, 13.55, 13.4], [0.0, 10.84, 13.64], [4.69, 13.55, 15.07], [0.0, 10.84, 15.31], [1.37, 10.05, 15.87], [8.02, 10.05, 15.87], [0.0, 12.42, 15.87], [4.69, 13.55, 16.27], [2.35, 9.49, 16.27], [7.04, 9.49, 16.27], [0.0, 13.55, 16.27], [3.33, 8.92, 16.67], [6.06, 8.92, 16.67], [0.0, 14.69, 16.67], [4.69, 8.13, 17.23], [4.69, 13.55, 17.47], [4.69, 8.13, 18.9], [4.69, 13.55, 19.15], [6.06, 12.76, 19.7], [3.33, 12.76, 19.7], [4.69, 15.13, 19.7], [4.69, 8.13, 20.1], [7.04, 12.2, 20.1], [2.35, 12.2, 20.1], [0.0, 8.13, 20.1], [8.02, 11.63, 20.5], [1.38, 11.63, 20.52], [0.0, 9.26, 20.52], [9.39, 10.84, 21.1], [4.69, 8.07, 21.31], [9.34, 10.9, 22.77], [4.62, 8.68, 22.85], [1.79, 0.18, 23.43], [8.48, 16.02, 23.84], [4.37, 10.36, 22.9], [0.08, 10.18, 23.77], [2.84, 15.85, 23.43], [7.51, 15.32, 23.67], [4.54, 11.54, 22.86], [3.92, 15.33, 23.49], [6.57, 14.58, 23.56], [4.66, 12.74, 22.78], [4.99, 14.07, 23.76], [0.18, 9.55, 24.79], [0.04, 7.1, 42.9], [2.39, 9.83, 42.66], [0.04, 7.12, 39.62], [2.38, 9.82, 39.35], [2.39, 7.11, 36.58], [0.05, 9.82, 36.24], [7.09, 7.11, 33.28], [0.04, 9.82, 32.94], [0.03, 7.05, 30.37], [2.31, 9.8, 29.8], [9.32, 6.55, 26.56], [2.28, 9.98, 26.17], [0.04, 1.68, 42.9], [2.39, 4.41, 42.66], [0.04, 1.7, 39.62], [2.38, 4.4, 39.35], [2.39, 1.69, 36.58], [0.05, 4.4, 36.24], [7.09, 1.69, 33.28], [0.04, 4.4, 32.94], [0.05, 1.86, 30.24], [2.38, 4.45, 29.88], [0.06, 2.03, 26.98], [2.88, 4.38, 26.18], [0.04, 12.52, 42.9], [2.39, 15.25, 42.66], [0.04, 12.54, 39.62], [2.38, 15.25, 39.35], [2.39, 12.53, 36.58], [0.05, 15.24, 36.24], [7.09, 12.53, 33.28], [0.04, 15.24, 32.94], [0.03, 12.49, 30.15], [2.39, 15.24, 29.95], [0.04, 12.68, 26.88], [2.01, 15.64, 26.69], [4.74, 7.1, 42.9], [7.08, 9.83, 42.66], [4.73, 7.12, 39.62], [7.08, 9.82, 39.35], [7.09, 7.11, 36.58], [4.74, 9.82, 36.24], [2.39, 7.11, 33.28], [4.74, 9.82, 32.94], [4.73, 7.13, 30.16], [7.15, 9.81, 29.81], [4.74, 7.15, 26.99], [7.39, 9.98, 26.21], [4.74, 1.68, 42.9], [7.08, 4.41, 42.66], [4.73, 1.7, 39.62], [7.08, 4.4, 39.35], [7.09, 1.69, 36.58], [4.74, 4.4, 36.24], [2.39, 1.69, 33.28], [4.74, 4.4, 32.94], [4.7, 1.76, 30.19], [7.07, 4.43, 29.92], [4.68, 1.45, 26.9], [6.57, 4.27, 26.29], [4.74, 12.52, 42.9], [7.08, 15.25, 42.66], [4.73, 12.54, 39.62], [7.08, 15.25, 39.35], [7.09, 12.53, 36.58], [4.74, 15.24, 36.24], [2.39, 12.53, 33.28], [4.74, 15.24, 32.94], [4.7, 12.44, 30.27], [7.05, 15.25, 30.06], [4.77, 13.23, 26.11], [7.42, 15.68, 26.86]], "relaxed_positions_A": [[8.86, 0.62, 7.5], [9.23, 5.29, 8.9], [1.47, 5.18, 8.87], [8.31, 3.93, 8.68], [8.51, 6.76, 8.9], [9.13, 0.3, 8.62], [2.37, 4.34, 8.97], [7.15, 3.52, 8.77], [4.11, 16.1, 9.02], [3.31, 3.6, 9.02], [6.02, 3.11, 8.81], [4.3, 0.99, 9.12], [4.57, 2.59, 9.58], [0.05, 16.21, 9.78], [4.73, 2.71, 11.22], [0.0, 16.26, 11.41], [6.06, 7.33, 12.05], [3.33, 7.34, 12.05], [0.01, 1.57, 12.08], [4.69, 2.71, 12.44], [7.04, 6.78, 12.44], [2.35, 6.78, 12.44], [0.0, 2.71, 12.44], [8.02, 6.21, 12.84], [1.37, 6.21, 12.84], [9.39, 3.84, 12.84], [0.0, 5.42, 13.4], [4.69, 2.71, 13.64], [0.0, 5.42, 15.07], [4.69, 2.71, 15.31], [6.06, 1.92, 15.87], [3.33, 1.92, 15.87], [4.69, 4.29, 15.87], [0.0, 5.42, 16.27], [7.04, 1.36, 16.27], [2.35, 1.36, 16.27], [4.69, 5.42, 16.27], [8.02, 0.79, 16.67], [1.37, 0.79, 16.67], [4.69, 6.55, 16.67], [0.0, 0.0, 17.23], [0.0, 5.42, 17.47], [0.0, 0.0, 18.9], [0.0, 5.42, 19.15], [1.37, 4.63, 19.7], [8.02, 4.63, 19.7], [0.0, 7.0, 19.7], [0.0, 0.0, 20.1], [2.35, 4.07, 20.1], [7.04, 4.07, 20.1], [4.69, 0.0, 20.1], [3.33, 3.5, 20.49], [6.06, 3.5, 20.48], [4.69, 1.13, 20.51], [4.7, 2.71, 21.1], [0.01, 0.0, 21.31], [4.7, 2.64, 22.77], [0.23, 0.56, 22.87], [6.1, 8.35, 23.64], [3.31, 8.01, 23.68], [-0.01, 2.23, 23.0], [4.72, 3.57, 23.6], [7.05, 7.6, 23.55], [2.36, 7.27, 23.61], [9.26, 3.32, 23.47], [8.03, 6.9, 23.47], [1.42, 6.52, 23.56], [9.08, 4.43, 23.94], [9.31, 6.07, 24.17], [4.73, 4.42, 24.45], [4.16, 8.75, 7.5], [4.53, 13.42, 8.9], [6.17, 13.31, 8.87], [3.61, 12.06, 8.68], [3.82, 14.9, 8.9], [4.44, 8.43, 8.62], [7.07, 12.47, 8.97], [2.46, 11.65, 8.77], [8.81, 7.96, 9.02], [8.0, 11.73, 9.02], [1.32, 11.24, 8.81], [9.0, 9.12, 9.12], [9.27, 10.72, 9.58], [4.75, 8.08, 9.78], [0.03, 10.84, 11.22], [4.7, 8.13, 11.41], [1.37, 15.46, 12.05], [8.03, 15.47, 12.05], [4.7, 9.7, 12.08], [0.0, 10.84, 12.44], [2.35, 14.91, 12.44], [7.04, 14.91, 12.44], [4.69, 10.84, 12.44], [3.33, 14.34, 12.84], [6.06, 14.34, 12.84], [4.69, 11.98, 12.84], [4.69, 13.55, 13.4], [0.0, 10.84, 13.64], [4.69, 13.55, 15.07], [0.0, 10.84, 15.31], [1.37, 10.05, 15.87], [8.02, 10.05, 15.87], [0.0, 12.42, 15.87], [4.69, 13.55, 16.27], [2.35, 9.49, 16.27], [7.04, 9.49, 16.27], [0.0, 13.55, 16.27], [3.33, 8.92, 16.67], [6.06, 8.92, 16.67], [0.0, 14.69, 16.67], [4.69, 8.13, 17.23], [4.69, 13.55, 17.47], [4.69, 8.13, 18.9], [4.69, 13.55, 19.15], [6.06, 12.76, 19.7], [3.33, 12.76, 19.7], [4.69, 15.13, 19.7], [4.69, 8.13, 20.1], [7.04, 12.2, 20.1], [2.35, 12.2, 20.1], [0.0, 8.13, 20.1], [8.02, 11.63, 20.5], [1.37, 11.63, 20.5], [0.0, 9.26, 20.51], [9.39, 10.84, 21.1], [4.69, 8.07, 21.31], [9.38, 10.9, 22.77], [4.63, 8.68, 22.86], [1.79, 0.21, 23.43], [8.49, 16.0, 23.84], [4.39, 10.35, 22.89], [0.08, 10.19, 23.78], [2.82, 15.85, 23.45], [7.5, 15.32, 23.69], [4.57, 11.54, 22.85], [3.88, 15.28, 23.52], [6.55, 14.59, 23.61], [4.69, 12.74, 22.77], [4.97, 14.05, 23.79], [0.15, 9.56, 24.81], [0.02, 7.11, 42.85], [2.37, 9.84, 42.6], [0.02, 7.13, 39.56], [2.36, 9.84, 39.29], [2.37, 7.12, 36.52], [0.03, 9.84, 36.19], [7.07, 7.13, 33.22], [0.02, 9.84, 32.88], [0.03, 7.08, 30.37], [2.32, 9.83, 29.75], [9.31, 6.56, 26.61], [2.28, 9.99, 26.18], [0.02, 1.69, 42.85], [2.37, 4.42, 42.6], [0.02, 1.71, 39.56], [2.36, 4.42, 39.29], [2.37, 1.7, 36.52], [0.03, 4.41, 36.19], [7.07, 1.7, 33.22], [0.02, 4.41, 32.88], [0.05, 1.87, 30.22], [2.37, 4.46, 29.85], [0.04, 1.97, 26.96], [2.83, 4.37, 26.2], [0.02, 12.53, 42.85], [2.37, 15.26, 42.6], [0.02, 12.55, 39.56], [2.36, 15.26, 39.29], [2.37, 12.55, 36.52], [0.03, 15.26, 36.19], [7.07, 12.55, 33.22], [0.02, 15.26, 32.88], [0.03, 12.49, 30.12], [2.41, 15.21, 29.92], [0.02, 12.68, 26.85], [2.02, 15.59, 26.7], [4.72, 7.11, 42.85], [7.06, 9.84, 42.6], [4.71, 7.13, 39.56], [7.06, 9.84, 39.29], [7.07, 7.12, 36.52], [4.72, 9.84, 36.19], [2.37, 7.13, 33.22], [4.72, 9.84, 32.88], [4.72, 7.14, 30.14], [7.12, 9.83, 29.77], [4.72, 7.13, 26.97], [7.37, 9.96, 26.23], [4.72, 1.69, 42.85], [7.06, 4.42, 42.6], [4.71, 1.71, 39.56], [7.06, 4.42, 39.29], [7.07, 1.7, 36.52], [4.72, 4.41, 36.19], [2.37, 1.7, 33.22], [4.72, 4.41, 32.88], [4.7, 1.8, 30.19], [7.08, 4.45, 29.89], [4.66, 1.48, 26.91], [6.57, 4.26, 26.29], [4.72, 12.53, 42.85], [7.06, 15.26, 42.6], [4.71, 12.55, 39.56], [7.06, 15.26, 39.29], [7.07, 12.55, 36.52], [4.72, 15.26, 36.19], [2.37, 12.55, 33.22], [4.72, 15.26, 32.88], [4.7, 12.45, 30.34], [7.02, 15.22, 30.04], [4.74, 13.16, 26.12], [7.35, 15.65, 26.88]], "largest_force_eV_per_A": 0.077}, "notes_on_the_results": {"warnings": ["Alone, the slab of SiC₂N₄ has states deep in its gap, as a face that isn't fully reconstructed does. Its bare levels, the dipole and the work may therefore be far from a real surface's, and so may the line-up where the crystals hardly bond.", "The joined cell has rearranged, moving an atom of N in SiC₂N₄ by 1.8 Å, and another search could end elsewhere.", "Alone, the slab of SiC₂N₄ has rearranged, moving an atom of N by 3.1 Å. Its bare levels are that slab's, and the work is measured against it.", "The two joined cells are within 0.1 J/m² of each other, so either may form. The standard errors allow half of the differences between their values.", "The comparison with measurements had each search's own bare slabs and joined cell, so it doesn't test a work that is found this way.", "The comparison with measurements had no search of the whole zone, and took every spin–orbit shift from r²SCAN, so it doesn't test how the edges of TlI are found here."], "why_null": "Values of bare_ionisation_energy_eV, bare_electron_affinity_eV and interface_dipole_eV that aren't known to be sound are left out."}, "run_times": ["structure search with the learned potential PET-MAD and D3 (212 atoms): 1,035 s on 16 vCPUs (AMD EPYC).", "r²SCAN+rVV10 potentials and edges of a bulk crystal in our DFT code, 2 runs (4 to 14 atoms): 5 to 6 s each on 16 vCPUs (AMD EPYC).", "HSE06 band edges of a bulk crystal in our DFT code, 2 runs (4 to 14 atoms): 7 to 13 s each on 16 vCPUs (AMD EPYC).", "r²SCAN+rVV10 relaxation of a slab in our DFT code, 3 runs (72 to 212 atoms): 135 to 772 s each on 16 vCPUs (Intel Xeon).", "r²SCAN+rVV10 single point of a slab in our DFT code, 3 runs (72 to 212 atoms): 53 to 423 s each on 16 vCPUs (Intel Xeon).", "r²SCAN+rVV10 single point of the table's slab in our DFT code (140 atoms): 98 s on 16 vCPUs (Intel Xeon).", "r²SCAN+rVV10 single point of a slab in our DFT code, 2 runs (212 atoms): 176 to 185 s each on 16 vCPUs (AMD EPYC).", "r²SCAN+rVV10 single point of a slab in our DFT code, 2 runs (72 to 140 atoms): 63 to 67 s each on 8 vCPUs (AMD EPYC, Intel Xeon).", "potentials and band edges of a bulk crystal in our DFT code, in r²SCAN+rVV10, 2 runs (4 to 14 atoms): 5 s each on 16 vCPUs (AMD EPYC).", "search of a film's placings with the learned potential PET-MAD and D3 (212 atoms): 149 s on 16 vCPUs (Intel Xeon).", "r²SCAN+rVV10 relaxation of a slab in our DFT code (212 atoms): 820 s on 32 vCPUs (Intel Xeon).", "HSE06 band edges of SiC₂N₄, at listed points and over the zone, in our DFT code (14 atoms): 13 s on 16 vCPUs (AMD EPYC).", "HSE06 band edges of TlI, at listed points and over the zone, in our DFT code (4 atoms): 14 s on 16 vCPUs (Intel Xeon).", "HSE06 band edges of TlI over the zone, without and with spin–orbit coupling, each started from r²SCAN, in our DFT code (4 atoms): 87 s on 16 vCPUs (Intel Xeon)."]}